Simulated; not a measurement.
{"material": "amorphous Si₆₉Al₁₈Sc₁₃ oxynitride with 34% N", "family": "silicate, aluminate and oxynitride glasses", "design": {"Al": 18, "Mg": 0, "Sr": 0, "La": 0, "Y": 0, "Sc": 13, "Ta": 0, "Ti": 0, "nitrogen": 34}, "nominal_atomic_percent": {"Si": 26.78, "Al": 6.99, "Sc": 5.04, "O": 40.39, "N": 20.81}, "method": "One small cell of this glass, which a learned potential quenched from the melt. r²SCAN in the DFT code relaxed the atoms without spin, in a cell whose volume the potential had set, and HSE06 was run on the result. A gap lies between a cell's highest filled and lowest empty levels at Γ, so tail and defect states count. The formation energy is from the elements' crystals and O₂ and N₂ molecules, with no correction. The quench is many orders of magnitude faster than any real melt's, and the glass has no hydrogen or pores, so a deposited film may be denser or lighter. This composition may crystallise, unmix or lose nitrogen when it is really melted.", "check_against_measurements": "None of these values has been checked against measurements.", "atoms_in_the_cell": {"Al": 6, "N": 16, "O": 33, "Sc": 4, "Si": 21}, "shows_crystalline_order": false, "formation_energy_ev_per_atom": -2.361, "r2scan_gap_ev": 3.472, "hse06_gap_ev": 4.681, "relaxation": {"converged": true, "steps": 7, "energy_change_ev": -0.131, "largest_force_left_ev_per_angstrom": 0.05}, "structure_from_the_learned_potential": {"cubic_cell_side_angstrom": 9.967, "positions_angstrom": {"Al": [[5.13, 5.576, 4.321], [8.616, 0.954, 8.344], [7.499, 5.06, 6.466], [1.449, 9.351, 6.254], [6.682, 1.6, 0.194], [5.948, 9.049, 9.679]], "N": [[3.218, 1.255, 9.779], [4.822, 1.459, 7.427], [2.012, 5.511, 6.067], [9.767, 0.23, 9.573], [0.661, 1.985, 1.882], [6.759, 6.242, 5.114], [3.769, 2.316, 2.197], [3.807, 4.063, 8.048], [3.536, 6.585, 3.734], [8.394, 8.872, 4.601], [8.006, 1.34, 1.456], [8.034, 5.39, 8.279], [4.233, 1.113, 4.563], [4.293, 8.752, 8.616], [6.656, 7.435, 0.356], [0.624, 7.178, 4.02]], "O": [[9.101, 7.58, 9.344], [0.852, 4.622, 2.674], [9.183, 4.759, 5.603], [4.464, 6.503, 6.734], [5.399, 0.321, 0.938], [3.132, 9.72, 2.373], [7.021, 0.306, 8.95], [2.786, 6.416, 8.639], [9.054, 0.701, 6.671], [3.18, 4.939, 1.289], [8.664, 1.581, 4.137], [8.29, 2.642, 8.739], [0.393, 3.94, 7.695], [6.313, 3.777, 6.812], [1.696, 8.374, 9.828], [4.598, 3.938, 4.341], [9.855, 9.34, 2.247], [6.031, 8.161, 3.208], [5.639, 2.918, 9.498], [3.828, 7.409, 1.005], [5.485, 5.848, 2.359], [7.957, 6.83, 2.81], [9.759, 4.219, 0.264], [0.917, 9.933, 4.607], [2.44, 0.436, 7.177], [2.62, 8.208, 5.474], [6.733, 0.91, 5.622], [5.098, 9.003, 6.006], [6.65, 7.692, 7.827], [0.533, 8.5, 7.433], [6.309, 2.455, 3.183], [8.526, 3.719, 2.578], [1.237, 2.994, 5.179]], "Sc": [[3.601, 3.364, 0.197], [3.99, 8.914, 3.973], [1.838, 1.795, 3.676], [9.377, 5.485, 3.664]], "Si": [[6.542, 7.07, 1.96], [3.809, 0.824, 1.345], [7.679, 6.911, 8.975], [0.076, 3.57, 1.734], [5.175, 0.761, 5.928], [9.088, 4.077, 8.745], [2.111, 6.768, 4.796], [3.569, 0.602, 8.288], [0.301, 8.675, 9.02], [4.733, 2.501, 3.596], [0.019, 8.769, 3.77], [7.853, 2.22, 2.875], [9.623, 0.704, 1.25], [8.243, 0.509, 5.307], [3.241, 5.494, 7.361], [3.787, 6.155, 2.071], [0.767, 4.226, 6.124], [3.106, 7.705, 9.525], [7.3, 7.61, 4.254], [5.125, 7.914, 7.244], [5.222, 3.135, 7.826]]}}, "structure_relaxed_by_dft": {"cubic_cell_side_angstrom": 9.967, "positions_angstrom": {"Al": [[5.116, 5.559, 4.333], [8.651, 0.951, 8.322], [7.479, 5.086, 6.467], [1.451, 9.349, 6.273], [6.715, 1.631, 0.14], [5.96, 9.068, 9.673]], "N": [[3.183, 1.244, 9.789], [4.827, 1.465, 7.441], [1.994, 5.514, 6.077], [9.798, 0.24, 9.559], [0.648, 1.993, 1.903], [6.728, 6.252, 5.116], [3.772, 2.303, 2.209], [3.805, 4.064, 8.037], [3.527, 6.549, 3.737], [8.403, 8.861, 4.607], [8.017, 1.37, 1.428], [8.031, 5.384, 8.28], [4.286, 1.086, 4.569], [4.295, 8.735, 8.632], [6.664, 7.455, 0.359], [0.64, 7.187, 4.027]], "O": [[9.097, 7.59, 9.355], [0.837, 4.65, 2.644], [9.184, 4.807, 5.585], [4.46, 6.496, 6.775], [5.414, 0.347, 0.905], [3.197, 9.68, 2.361], [7.049, 0.306, 8.927], [2.747, 6.409, 8.641], [9.107, 0.707, 6.653], [3.187, 4.903, 1.293], [8.656, 1.573, 4.129], [8.26, 2.627, 8.744], [0.363, 3.896, 7.682], [6.315, 3.782, 6.804], [1.698, 8.379, 9.852], [4.602, 3.917, 4.351], [9.854, 9.355, 2.253], [6.027, 8.185, 3.207], [5.633, 2.935, 9.488], [3.813, 7.376, 1.005], [5.485, 5.844, 2.346], [7.939, 6.841, 2.814], [9.738, 4.199, 0.257], [0.929, 9.921, 4.607], [2.434, 0.432, 7.191], [2.628, 8.204, 5.474], [6.759, 0.91, 5.662], [5.122, 8.996, 6.037], [6.66, 7.691, 7.83], [0.544, 8.473, 7.44], [6.313, 2.448, 3.191], [8.528, 3.723, 2.591], [1.208, 3.035, 5.15]], "Sc": [[3.583, 3.355, 0.174], [3.993, 8.948, 3.969], [1.774, 1.816, 3.679], [9.381, 5.501, 3.631]], "Si": [[6.527, 7.088, 1.961], [3.827, 0.832, 1.338], [7.688, 6.909, 8.972], [0.055, 3.571, 1.735], [5.202, 0.752, 5.954], [9.067, 4.058, 8.744], [2.117, 6.766, 4.808], [3.561, 0.618, 8.292], [0.316, 8.673, 9.023], [4.739, 2.478, 3.599], [0.031, 8.767, 3.767], [7.85, 2.221, 2.866], [9.619, 0.706, 1.235], [8.262, 0.509, 5.302], [3.223, 5.492, 7.373], [3.781, 6.124, 2.069], [0.738, 4.24, 6.124], [3.097, 7.69, 9.535], [7.287, 7.62, 4.256], [5.122, 7.903, 7.268], [5.222, 3.147, 7.823]]}}, "run_times": ["a learned potential's quench at 7 K/ps in LAMMPS, 4 melts to a run, 4 runs (397 to 402 atoms): 3,249 to 3,276 s each on 4 vCPUs (Intel Xeon).", "a learned potential's quench of 6 small cells in LAMMPS (80 atoms): 176 s on 4 vCPUs (AMD EPYC).", "r²SCAN relaxation, 6 runs (77 to 80 atoms): 17 to 61 s each on 16 vCPUs (AMD EPYC, Intel Xeon).", "r²SCAN single point, 6 runs (77 to 80 atoms): 6 to 10 s each on 16 vCPUs (AMD EPYC, Intel Xeon).", "HSE06 single point, 6 runs (77 to 80 atoms): 11 to 26 s each on 16 vCPUs (AMD EPYC, Intel Xeon)."]}